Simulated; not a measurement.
{"film": "amorphous In–Ga–Zn oxide (In:Ga:Zn = 1:2:1)", "defect": "one H in an oxygen vacancy", "series": "Single H atoms in oxygen vacancies in amorphous In–Ga–Zn oxide (In:Ga:Zn = 1:2:1), from site to site", "method": "Plane-wave PAW DFT in our DFT code, at the one k-point (¼, ¼, ¼) and at the film's own fixed lattice. r²SCAN found the structures, with the middle of a smooth cutoff at 330 eV in the searches and then at 540 eV. HSE06, DD-PBE0 and HISS are single points at those structures, at 510 eV. DD-PBE0 has 1/ε∞ = 0.287 of exact exchange, by the film's calculated ε∞, and HISS is a double range-separated hybrid. An even number of electrons was relaxed without spin, and then tested for a lower magnetic state in r²SCAN, but in the hybrids only at saddles with a narrow gap. \"HSE06, relaxed\" is no single point, but has each structure converged again in HSE06. At each charge DFT relaxed starting structures about the site, and for a full shell that stayed there a learned potential proposed more. The lowest form at the site was taken, which needn't be the lowest in the cell. Where hops were searched, it then settled, step by step, into any lower minimum that it reaches with its electrons kept, either over less than 0.2 eV or, if that minimum is no hop away, by a way no higher than its lowest hop. Values are for the settled form unless they say otherwise. Only forms with the H on metal were searched, and a hydroxyl beside trapped electrons may lie lower. Further electrons count as the defect's if a metal within 4.2 Å of the H has a good share of them, so their trap may be a new bond beside it. Some starts at −1 moved metals or an O by 1 to 3 Å to make room for one, and how fast such a form arises is unknown. The learned potential followed up only the first round of those starts, and only where that gave a new or lower form. A hop moves an O or H by over 1.5 Å to another site, or changes what an H is bonded to. It keeps any trapped electrons at every minimum and saddle on its way, and in r²SCAN has a barrier back of at least 0.15 eV. Its barrier is r²SCAN's highest saddle over the start, with no zero-point energy or correction for images. Where it has several, those within 0.1 eV of that one were tested too, and some lower ones, as where its prefactor is large. Its rate adds the waiting time over any of them that lengthens the wait by a quarter or more in some method. An untested one may still be the slowest. A rate is along that one way, and counts no time in any minimum but the start. A hop's end may fall further. A single hop may be undone, so these aren't the activation energies of diffusion. Climbing-image nudged elastic bands (NEBs) ran towards the likeliest neighbouring minima. A saddle was sought at each hump, and any that converged was relaxed down both sides, until saddles, or NEBs with no hump, joined the two ends, or a few rounds had run. The lowest hops found are given, with each sort of end in turn. Rates are from harmonic transition-state theory with quantum modes and no thermal expansion, times Skodje and Truhlar's tunnelling factor for a parabolic barrier. A prefactor is one saddle's rate divided by exp(−barrier/kT), so it includes the zero-point energy, which the barrier leaves out. Every method's rate has r²SCAN's prefactor, in which any other mode within 15 cm⁻¹ of zero counts as 15. The modes are the whole cell's, at the lower cutoff. Structures and charges are r²SCAN's. In, Ga and Zn count as bonded to O within 2.65, 2.35 and 2.5 Å, and to H within 2.45, 2.2 and 2.25. A bond to O is broken or made if it passes that by 0.15 Å on both sides. Coordinates are in Å from the O, the vacant site, the H or the middle of two H.", "film's_making": "The film is modelled by 8 cubic, periodic and stoichiometric cells of 171 atoms, with no surface and no hydrogen of their own. A learned potential cooled each from a melt, at 10 K/ps from 1,900 to 700 K, at no pressure. r²SCAN relaxed the cells to zero pressure, though a cube keeps a shear stress of about 1 GPa, and aged them: it put a vacancy (neutral, and +2) or a proton at each O, or a hydride beside each metal atom, relaxed, undid that and relaxed again, and kept any form that was over 0.04 eV lower with no O–O or metal–metal bond. A wider search can still find lower ones. A sputtered or ALD film isn't made so, and its structure may differ.", "known_errors": "At 34 sites r²SCAN's search was repeated with twice the effort and another seed. Of their 50 lowest barriers, 37 stayed within 0.05 eV. The rest moved by a median of 24%, and three several-fold, mostly as the defect began in another form. At the full cutoff and with opposite finite differences, 12 hops' r²SCAN prefactors moved by 0.08 of a decade (root mean square; 20%), but the harmonic approximation itself wasn't tested. Converged again in cells eight times as large, in r²SCAN at the lower cutoff, 61 barriers moved by 0.10 eV (root mean square; 12% of their mean), and most where the defect rearranges the film widely. Nine more had saddles whose filled level lay over r²SCAN's conduction edge or within 0.3 eV of it, and at least four of those ionised. Even with their electrons kept at the defect, the nine fell by 25% on average (17% in HSE06 at those structures), and two by over 75%. At the same structures, 31 r²SCAN barriers differed in VASP by 0.05 eV (root mean square; 6%). Against the RPA at the same structures, 36 barriers of defects with H were on average 12% lower in r²SCAN, and 7 to 8% in HSE06 and DD-PBE0, while HISS's scattered by 12%. For 24 of bare vacancies, the root mean square difference was 5% in HSE06 and DD-PBE0, 10% in r²SCAN and 14% in HISS.", "lab_check": "We found no measured barrier or rate that is known to be this defect's, so these values are unchecked. Models of films' anneals and transistors' drift that were built on like calculations have missed their tests against measurements.", "cell": {"atoms": "In18 Ga36 Zn18 O99", "side_Å": 12.93, "film's_density_g/cm³": 5.66}, "site": "cell 8, site 113 (Ga2Zn), an O that was chosen at random, apart from its cell's others", "charges": [{"charge": "+1", "start": {"vacant_O_site_in_the_perfect_film": {"its_metals_(and_how_many_O_each_has)": "Ga at 1.84 Å (4 O), Zn at 1.88 Å (4 O), Ga at 1.88 Å (4 O)", "Bader_charge_e": -1.3, "electron's_potential_energy_over_the_mean_at_O_eV": -0.23}, "hydrogen_is": "H on metal", "hydrogen": [{"nearest_O_Å": 2.633, "its_metals": "Ga at 1.60 Å (3 O), Zn at 1.99 Å (4 O)", "Bader_charge_e": -0.41}]}, "search": "61 relaxations at neighbouring places, 37 NEBs and 46 saddles", "hops": [{"hop": "from H on metal to a hydroxyl", "saddles_on_the_way": 3, "H_moves_Å": [1.84], "film's_change": {"furthest_move": "Zn by 1.77 Å", "move_over_0.5_Å": "1 Zn and 2 O", "bonds_broken": "1 Ga–O and 4 Zn–O", "bonds_made": "1 In–O and 2 Zn–O"}, "saddle": {"its_unstable_mode_moves_most": "H", "hydrogen": [{"nearest_O_Å": 1.53, "its_metals": "Ga at 1.81 Å (3 O), Zn at 1.83 Å (3 O)", "Bader_charge_e": -0.09}], "atoms_within_3.5_Å_of_the_moving_H_xyz": "H 0.00 0.00 0.00; O -0.23 0.32 1.48; Ga 0.15 0.95 -1.54; Zn -0.68 -1.45 -0.88; O -2.38 -1.00 0.25; Ga 1.46 0.54 2.15; O -1.59 1.62 -1.58; O 1.23 2.44 -1.24; Zn -0.97 2.12 2.14; O 2.89 0.88 0.99; In -3.06 1.01 -0.30; Ga -2.37 -0.72 2.20; O 0.69 0.49 -3.25; O -0.51 -3.38 -0.54", "imaginary_wavenumber_cm⁻¹": 1042}, "end": {"hydrogen_is": "a hydroxyl", "hydrogen": [{"nearest_O_Å": 0.974, "next_O_Å": 2.32, "between_those_O_Å": 2.87, "nearest_O's_metals": "Ga at 1.87 Å (4 O), Zn at 2.13 Å (5 O)", "Bader_charge_e": 0.56}], "trapped_electrons": {"of_the_highest_filled_level": "Zn with 3 O has 20% (and gains 0.49 e), Ga with 3 O has 20% (and gains 0.67 e)", "closest_of_those_metals": "Zn–Ga at 2.44 Å, against 3.04 in the perfect film"}}, "end_over_the_start_eV": {"r²SCAN": -0.14, "HSE06": -0.25, "DD-PBE0": -0.25, "HISS": -0.28, "HSE06, relaxed": -0.25}, "barrier_eV": {"r²SCAN": 0.83, "HSE06": 0.85, "DD-PBE0": 0.88, "HISS": 0.93, "HSE06, relaxed": 0.85}, "barrier's_range_across_methods": {"eV": 0.1, "percent_of_their_mean": 12}, "zero-point_change_eV": -0.05, "rates": {"100 °C": {"prefactor_THz": 61.0, "log10_of_the_rate_per_second": {"r²SCAN": 2.6, "HSE06": 2.4, "DD-PBE0": 2.0, "HISS": 1.2, "HSE06, relaxed": 2.3}, "range_in_decades": 1.4, "H's_rate_over_D's": 2.7}, "250 °C": {"prefactor_THz": 32.0, "log10_of_the_rate_per_second": {"r²SCAN": 5.5, "HSE06": 5.4, "DD-PBE0": 5.1, "HISS": 4.5, "HSE06, relaxed": 5.3}, "range_in_decades": 1.0, "H's_rate_over_D's": 1.9}, "400 °C": {"prefactor_THz": 24.0, "log10_of_the_rate_per_second": {"r²SCAN": 7.2, "HSE06": 7.1, "DD-PBE0": 6.8, "HISS": 6.4, "HSE06, relaxed": 7.0}, "range_in_decades": 0.8, "H's_rate_over_D's": 1.7}}}, {"hop": "H moves among the metals", "saddles_on_the_way": 4, "H_moves_Å": [4.33], "film's_change": {"furthest_move": "Zn by 2.26 Å", "move_over_0.5_Å": "2 Zn and 6 O", "bonds_broken": "3 Ga–O and 7 Zn–O", "bonds_made": "1 In–O, 1 Ga–O and 4 Zn–O"}, "saddle": {"its_unstable_mode_moves_most": "H", "hydrogen": [{"nearest_O_Å": 2.343, "its_metals": "In at 1.93 Å (5 O), Ga at 2.14 Å (4 O)", "Bader_charge_e": -0.44}], "atoms_within_3.5_Å_of_the_moving_H_xyz": "H 0.00 0.00 0.00; In -1.08 0.61 1.48; Ga 1.94 0.70 0.60; O 0.61 1.94 1.16; O -0.51 -2.48 -0.48; O 2.40 0.09 -1.10; O -0.66 -1.35 2.30; O -2.68 -0.50 0.51; Zn 0.04 2.86 -0.50; O 2.21 -0.35 2.21; Zn 1.27 -2.01 2.16; O 0.33 2.23 -2.32; In -1.00 -1.94 -2.40; Zn -3.01 0.56 -1.16; In -1.94 -2.55 1.05", "imaginary_wavenumber_cm⁻¹": 285}, "end": {"hydrogen_is": "H on metal", "hydrogen": [{"nearest_O_Å": 2.459, "its_metals": "Zn at 1.77 Å (4 O), Zn at 1.78 Å (4 O), In at 2.12 Å (5 O)", "Bader_charge_e": -0.48}]}, "end_over_the_start_eV": {"r²SCAN": 0.29, "HSE06": 0.34, "DD-PBE0": 0.36, "HISS": 0.39}, "barrier_eV": {"r²SCAN": 1.16, "HSE06": 1.18, "DD-PBE0": 1.21, "HISS": 1.27, "HSE06, relaxed": 1.19}, "barrier's_range_across_methods": {"eV": 0.11, "percent_of_their_mean": 9}, "zero-point_change_eV": -0.05, "rates": {"100 °C": {"prefactor_THz": 18.0, "log10_of_the_rate_per_second": {"r²SCAN": -2.4, "HSE06": -2.7, "DD-PBE0": -3.1, "HISS": -3.8, "HSE06, relaxed": -2.8}, "range_in_decades": 1.4, "H's_rate_over_D's": 1.7}, "250 °C": {"prefactor_THz": 13.0, "log10_of_the_rate_per_second": {"r²SCAN": 2.0, "HSE06": 1.7, "DD-PBE0": 1.5, "HISS": 0.9, "HSE06, relaxed": 1.7}, "range_in_decades": 1.0, "H's_rate_over_D's": 1.5}, "400 °C": {"prefactor_THz": 12.0, "log10_of_the_rate_per_second": {"r²SCAN": 4.4, "HSE06": 4.2, "DD-PBE0": 4.0, "HISS": 3.6, "HSE06, relaxed": 4.2}, "range_in_decades": 0.8, "H's_rate_over_D's": 1.4}}, "notes": ["At the end, relaxing in HSE06 led to another structure, with a move of 0.7 Å, so that has no value."]}, {"hop": "H moves among the metals", "saddles_on_the_way": 4, "H_moves_Å": [3.27], "film's_change": {"furthest_move": "Zn by 2.27 Å", "move_over_0.5_Å": "3 Zn and 8 O", "bonds_broken": "2 Ga–O and 7 Zn–O", "bonds_made": "2 In–O, 1 Ga–O and 5 Zn–O"}, "saddle": {"its_unstable_mode_moves_most": "H", "hydrogen": [{"nearest_O_Å": 2.347, "its_metals": "Zn at 1.57 Å (3 O)", "Bader_charge_e": -0.39}], "atoms_within_3.5_Å_of_the_moving_H_xyz": "H 0.00 0.00 0.00; Zn -1.47 -0.53 0.04; Ga 0.33 1.66 1.47; O 2.05 -0.91 0.70; O -1.12 2.07 0.32; Ga 2.52 0.56 -0.29; O 2.02 0.04 -1.94; O 1.92 2.05 0.59; Ga -0.93 2.37 -1.56; O -1.68 -2.42 -0.60; O 1.02 0.54 2.82; O -2.23 -0.94 2.00; O -3.41 0.19 0.01", "imaginary_wavenumber_cm⁻¹": 194}, "end": {"hydrogen_is": "H on metal", "hydrogen": [{"nearest_O_Å": 2.363, "its_metals": "Zn at 1.73 Å (4 O), Ga at 1.80 Å (4 O)", "Bader_charge_e": -0.47}]}, "end_over_the_start_eV": {"r²SCAN": -0.02, "HSE06": -0.04, "DD-PBE0": -0.04, "HISS": -0.05, "HSE06, relaxed": -0.04}, "barrier_eV": {"r²SCAN": 1.17, "HSE06": 1.23, "DD-PBE0": 1.26, "HISS": 1.32, "HSE06, relaxed": 1.24}, "barrier's_range_across_methods": {"eV": 0.15, "percent_of_their_mean": 12}, "zero-point_change_eV": -0.03, "rates": {"100 °C": {"prefactor_THz": 47.0, "log10_of_the_rate_per_second": {"r²SCAN": -2.2, "HSE06": -3.0, "DD-PBE0": -3.3, "HISS": -4.2, "HSE06, relaxed": -3.0}, "range_in_decades": 2.0, "H's_rate_over_D's": 1.3}, "250 °C": {"prefactor_THz": 44.0, "log10_of_the_rate_per_second": {"r²SCAN": 2.3, "HSE06": 1.8, "DD-PBE0": 1.5, "HISS": 0.9, "HSE06, relaxed": 1.7}, "range_in_decades": 1.4, "H's_rate_over_D's": 1.2}, "400 °C": {"prefactor_THz": 42.0, "log10_of_the_rate_per_second": {"r²SCAN": 4.8, "HSE06": 4.4, "DD-PBE0": 4.2, "HISS": 3.7, "HSE06, relaxed": 4.4}, "range_in_decades": 1.1, "H's_rate_over_D's": 1.2}}}]}], "note_on_the_runs": "A run of rough relaxations has up to four, with the time of all and the steps of the longest.", "run_times": ["rough r²SCAN relaxations of a search, in our DFT code, 23 runs (171 atoms): 248 to 648 s each on 8 vCPUs (AMD EPYC).", "rough r²SCAN bands, with their saddles and descents, in our DFT code, 37 runs (171 atoms): 91 to 1,644 s each on 8 vCPUs (AMD EPYC).", "r²SCAN saddle search and single point, in our DFT code, 3 runs (171 atoms): 315 to 356 s each on 8 vCPUs (AMD EPYC).", "single points in HSE06, DD-PBE0, HISS, with the search for lower states, in our DFT code, 6 runs (171 atoms): 38 to 56 s each on one H200.", "HSE06 saddle search and single point, in our DFT code, 3 runs (171 atoms): 27 to 37 s each on one H200.", "r²SCAN relaxation and single point, in our DFT code, 3 runs (171 atoms): 239 to 270 s each on 8 vCPUs (AMD EPYC).", "HSE06 relaxation and single point, in our DFT code, 3 runs (171 atoms): 21 to 27 s each on one H200.", "the whole cell's rough r²SCAN force constants, by finite differences, in our DFT code, 4 runs (171 atoms): 207 to 229 s each on one H200."]}